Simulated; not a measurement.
{"formula": "Zr2NiCu3Si4", "space_group": "P-4m2", "property": "Bader charges", "method": {"name": "r²SCAN, with Bader's analysis of the density", "program": "our DFT code", "known_error": "In our tests on over 100 crystals, our DFT code's and VASP's mean charges of an element differed by 0.01 e in the median, and by about 0.3 e at most, in perchlorates, where our DFT code's match a calculation with all the electrons."}, "notes": ["Sites are numbered by element in the order of the structure's list, and are given only where an element's atoms differ by 0.05 e or more.", "A Bader charge is not an oxidation state: in a salt it's usually smaller, and in an alloy it also counts how the atoms share the space.", "Our own script averages the atoms' charges, and gives any maximum of the density on a bond between two like atoms of a non-metal or metalloid to those atoms.", "Electrons between the atoms, as in an electride, count as an atom's unless the density has a maximum there."], "structure": {"cell": {"a": 3.744, "c": 10.022}, "sites": [["Zr", "2g", 0, 0.5, 0.2474], ["Ni", "1a", 0, 0, 0], ["Cu", "1b", 0.5, 0.5, 0], ["Cu", "1c", 0.5, 0.5, 0.5], ["Cu", "1d", 0, 0, 0.5], ["Si", "2g", 0, 0.5, 0.6405], ["Si", "2g", 0, 0.5, 0.87]], "relaxed_in": "r²SCAN", "starting_structure": "a guess, made by putting other elements into another crystal's structure, and relaxing or resizing it with learned potentials"}, "values": {"mean_charges_e": {"Zr": 1.59, "Ni": -0.56, "Cu": -0.3, "Si": -0.43}, "charges_of_unlike_sites_e": {"Cu1": -0.35, "Cu2": -0.29, "Cu3": -0.27, "Si1": -0.62, "Si2": -0.24}, "mean_basin_volumes_Å3": {"Zr": 14.1, "Ni": 13.0, "Cu": 12.6, "Si": 15.3}}, "ground_state": {"method": "r²SCAN", "program": "our DFT code", "energy_above_hull_meV_per_atom": 0, "magnetic_order": "none"}, "run_times": {"this_property": ["Our DFT code, r²SCAN single point with Bader charges (10 atoms, 600 k-points): 57 s on 4 vCPUs (AMD EPYC)."]}}